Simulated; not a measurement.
{"material": "F-43m AlSb(111)B on I4/mcm BaTe₂(100)", "family": "junctions of semiconductors and insulators", "design": {"substrate": "BaTe2", "film": "AlSb", "fit": 1}, "method": "One abrupt interface between two stoichiometric slabs in vacuum, at 0 K, with the film strained to the substrate. Indices are on the axes of each space group's standard setting. Each crystal was relaxed beforehand in r²SCAN+rVV10 in VASP. The learned potential PET-MAD ranked its faces and endings, and with D3 chose the arrangement, and but for magnetic metals and some other magnets set the film's thinning and inner displacements and each slab's far face, which DFT holds as they are. r²SCAN+rVV10 in our DFT code (PAW, 480 eV, dipole correction) relaxed up to 6 Å on each side of the interface, and the same atoms of each slab alone, for up to three pairs of endings. The values are those of the pair with the highest work of separation less the cost of its two cuts, which is the potential's less what the bare slabs gain in DFT. Band edges are those of the unstrained bulk crystals in HSE06, plus any spin–orbit shift from r²SCAN in VASP, lined up by the atoms' potentials in each slab's middle, and followed to the interface along any field there.", "check_against_measurements": {"summary": "The valence offsets were compared with published measurements on 103 pairs, whatever face was measured, and the conduction offsets on 40, many of them derived from measured gaps. They were 0.91 and 0.93 eV off (root mean square). Half of the valence offsets were within 0.38 eV, but 19 missed by over 1 eV, and the worst by 3.9 eV. Sorted afterwards, those with a face that is said to be made neutral by a partly filled plane, or with a warning of a field, did no better than predicting no change, and those with a gap of over 6 eV were about 1.2 eV off. The work and the dipole are unchecked. About a fifth of the library was added after this comparison: most of its magnets, ordered alloys and semimetals, every crystal of over 24 atoms, and those with Pr, Nd or a noble gas.", "properties": {"valence offset": {"bar": "missed, with a mean error in a change of 0.92 eV, against a bar of 0.35 and 1.76 for predicting no change", "least_change_taken_as_resolved": "0.95 eV"}, "conduction offset": {"bar": "missed, with a mean error in a change of 0.70 eV, against a bar of 0.35 and 1.42 for predicting no change", "least_change_taken_as_resolved": "0.95 eV"}}}, "known_limit": "Our DFT code often warns that a k-mesh, which is shifted off Γ, lacks the crystal's symmetry. For 107 bulk crystals with that warning, the HSE06 gaps were within 0.1 eV of VASP's. Its effect on the slabs is untested.", "warnings": ["Nothing tests how far the two crystals would react in time, or whether this interface could be grown. Other faces, endings or oxygen contents can give very different values."], "caution": "Some of these results are doubtful; see the notes after them.", "substrate": {"formula": "BaTe2", "space_group": "I4/mcm", "lattice_lengths_A": [7.206, 7.206, 8.941], "face": "(100)", "cells_in_the_ending": 1, "outer_planes_before_relaxing": "Te₂, Ba₂ at 1.0 Å, Te₂ at 2.0 Å", "on_the_relaxed_bare_face": "each element's outermost atom lies at a depth of 0.0 Å for Te and 1.1 Å for Ba", "hse06_gap_eV": 1.08, "r2scan_rvv10_gap_without_spin_orbit_coupling_eV": 0.75, "spin_orbit_coupling_included": true, "bare_ionisation_energy_eV": 4.41, "bare_electron_affinity_eV": 3.33}, "film": {"formula": "AlSb", "space_group": "F-43m", "lattice_lengths_A": [6.165, 6.165, 6.165], "face": "(111)B", "cells_in_the_ending": 4, "outer_planes_before_relaxing": "Al, Sb₄ at 2.7 Å", "on_the_relaxed_bare_face": "each element's outermost atom lies at a depth of 0.0 Å for Al and 0.6 Å for Sb", "note": "The lattice lengths are the unstrained crystal's, and the bare levels the strained film's.", "hse06_gap_eV": 1.55, "r2scan_rvv10_gap_without_spin_orbit_coupling_eV": 1.45, "spin_orbit_coupling_included": true, "bare_ionisation_energy_eV": 4.92, "bare_electron_affinity_eV": 3.36}, "fit": "8 cells of AlSb(111)B on 2 of BaTe₂(100), with [10-1] along [001], in 128.9 Å² and 196 atoms; the film is strained by +2.5% and −4.6% in the plane and +0.6% along its normal", "values": {"valence_offset_eV": 0.22, "conduction_offset_eV": 0.69, "work_of_separation_J_per_m2": 1.01, "shortest_distance_across_A": 2.61, "interface_dipole_eV": 0.72, "alignment": "staggered (type II), with the lower conduction edge in BaTe₂ and the higher valence edge in AlSb"}, "standard_errors": {}, "definitions": {"valence_offset_eV": "The film's valence edge less the substrate's.", "conduction_offset_eV": "The film's conduction edge less the substrate's.", "work_of_separation_J_per_m2": "The energy to part the interface into two relaxed slabs, with the film still strained.", "shortest_distance_across_A": "The shortest distance between an atom of the substrate and one of the film.", "interface_dipole_eV": "How far joining raises the film's levels against the substrate's, from where a common vacuum level puts them."}, "search": ["the learned potential PET-MAD, with D3's dispersion, relaxed 32 placings of 2 pairs of endings, and has a work of separation of 0.97 J/m² for this one", "BaTe₂ ends, before relaxing and in one cell of its face, in Te₂, Ba₂ at 1.0 Å, Te₂ at 2.0 Å", "AlSb(111)B is made neutral by a partly filled outer plane, and ends, before relaxing and in 4 cells of its face, in Al, Sb₄ at 2.7 Å"], "other_endings": ["in the same DFT with AlSb ending in Sb₃, Al₄ at 0.9 Å, which ranks 0.28 J/m² behind: valence offset −0.17 eV, conduction offset +0.31 eV, dipole +0.95 eV and work of separation 0.85 J/m², with a bare ionisation energy of 5.53 eV for AlSb and Al–Te nearest across (its joined cell's furthest atom, of Te, moved 2.75 Å; less sure, for states deep in a bare slab's gap, a rearranged joined cell and the start of a reaction or of mixing)"], "bonding": "shortest distance across 2.61 Å (Al–Te, the film's atom first); contacts within 1.17 times their covalent radii and 0.7 Å of both atoms' shortest: Al–Te 4.7 per nm² at 2.61–2.64 Å, Sb–Te 1.6 per nm² at 2.78 Å, Sb–Ba 3.1 per nm² at 3.70–4.12 Å", "structure": {"cell_A": [[0.0, 8.941, 0.0], [-14.413, 0.0, 0.0], [0.0, 0.0, 61.44]], "symbols": "Te Te Ba Ba Te Te Te Te Ba Ba Te Te Te Te Ba Ba Te Te Te Te Ba Ba Te Te Te Te Ba Ba Te Te Te Te Ba Ba Te Te Te Te Ba Ba Te Te Te Te Ba Ba Te Te Te Te Ba Ba Te Te Te Te Ba Ba Te Te Te Te Ba Ba Te Te Te Te Ba Ba Te Te Te Te Ba Ba Te Te Te Te Ba Ba Te Te Al Al Al Sb Sb Sb Sb Al Al Al Al Sb Sb Sb Sb Al Al Al Al Sb Sb Sb Sb Al Al Al Al Sb Sb Sb Sb Al Al Al Al Sb Sb Sb Sb Al Al Al Al Sb Sb Sb Sb Al Al Al Al Sb Sb Sb Sb Al Al Al Al Sb Sb Sb Sb Al Al Al Al Sb Sb Sb Sb Al Al Al Al Sb Sb Sb Sb Al Al Al Al Sb Sb Sb Sb Al Al Al Al Sb Sb Sb Sb Al Al Al Al Sb Sb Sb Sb Al Al Al Al Sb Sb Sb Sb Al", "substrate_atoms": 84, "positions_from_the_learned_potential_A": [[-2.49, 4.47, 6.75], [-4.72, 0.01, 6.75], [-0.0, 2.24, 7.9], [-14.41, 6.71, 7.9], [-4.51, 4.47, 8.65], [-2.7, 8.94, 8.66], [-6.25, 8.94, 10.4], [-0.95, 4.48, 10.4], [-3.6, 6.71, 11.37], [-3.6, 2.23, 11.37], [-0.99, 8.94, 12.39], [-6.22, 4.47, 12.39], [-2.62, 4.47, 14.02], [-4.59, 0.0, 14.02], [-7.21, 2.24, 15.0], [-7.21, 6.71, 15.0], [-4.59, 4.47, 15.99], [-2.62, 0.0, 15.99], [-6.22, 0.0, 17.62], [-0.99, 4.47, 17.62], [-3.6, 6.71, 18.61], [-3.6, 2.24, 18.61], [-0.99, 0.0, 19.59], [-6.22, 4.47, 19.59], [-2.62, 4.47, 21.22], [-4.59, 0.0, 21.22], [-7.21, 2.24, 22.21], [-7.21, 6.71, 22.21], [-4.59, 4.47, 23.2], [-2.62, 0.0, 23.2], [-6.22, 0.0, 24.82], [-0.99, 4.47, 24.82], [-3.62, 6.74, 25.75], [-3.58, 2.19, 25.77], [-1.01, 8.85, 26.81], [-6.14, 4.46, 26.72], [-2.4, 4.58, 28.17], [-4.68, 8.76, 28.63], [-0.09, 2.28, 29.26], [-7.27, 6.61, 29.21], [-4.17, 4.91, 30.28], [-1.59, 8.64, 30.94], [-9.69, 4.47, 6.75], [-11.92, 0.01, 6.75], [-7.21, 2.24, 7.9], [-7.2, 6.71, 7.9], [-11.71, 4.47, 8.65], [-9.9, 8.94, 8.66], [-13.46, 8.94, 10.4], [-8.16, 4.48, 10.4], [-10.81, 6.71, 11.37], [-10.81, 2.23, 11.37], [-8.19, 8.94, 12.39], [-13.43, 4.47, 12.39], [-9.82, 4.47, 14.02], [-11.8, 0.0, 14.02], [0.0, 2.24, 15.0], [0.0, 6.71, 15.0], [-11.8, 4.47, 15.99], [-9.82, 0.0, 15.99], [-13.43, 0.0, 17.62], [-8.19, 4.47, 17.62], [-10.81, 6.71, 18.61], [-10.81, 2.24, 18.61], [-8.19, 0.0, 19.59], [-13.43, 4.47, 19.59], [-9.82, 4.47, 21.22], [-11.8, 0.0, 21.22], [0.0, 2.24, 22.21], [0.0, 6.71, 22.21], [-11.8, 4.47, 23.2], [-9.82, 0.0, 23.2], [-13.43, 0.0, 24.82], [-8.19, 4.47, 24.82], [-10.79, 6.74, 25.78], [-10.82, 2.18, 25.74], [-8.21, 0.08, 26.82], [-13.34, 4.43, 26.72], [-9.63, 4.32, 28.19], [-11.9, 0.14, 28.6], [-6.71, 2.46, 29.58], [-13.86, 6.4, 29.58], [-11.37, 3.93, 30.31], [-8.8, 0.18, 30.94], [-9.32, 6.47, 54.63], [-12.65, 4.39, 54.62], [-9.33, 2.32, 54.63], [-0.88, 4.4, 54.55], [-11.87, 6.87, 54.69], [-0.52, 8.86, 54.67], [-11.88, 1.92, 54.69], [-0.94, 4.4, 51.84], [-11.75, 6.63, 52.0], [-0.93, 8.87, 52.0], [-11.74, 2.17, 52.0], [-14.21, 6.65, 51.02], [-10.64, 8.87, 51.02], [-14.2, 2.15, 51.02], [-10.61, 4.4, 51.05], [-14.28, 6.63, 48.37], [-10.67, 8.86, 48.37], [-14.28, 2.16, 48.37], [-10.67, 4.39, 48.37], [-13.13, 8.87, 47.46], [-9.53, 2.16, 47.46], [-13.13, 4.39, 47.46], [-9.53, 6.63, 47.46], [-13.07, 8.86, 44.79], [-9.47, 2.16, 44.79], [-13.07, 4.39, 44.79], [-9.47, 6.63, 44.79], [-11.93, 2.16, 43.88], [-8.33, 4.39, 43.88], [-11.93, 6.63, 43.88], [-1.12, 4.39, 43.88], [-11.87, 2.16, 41.21], [-8.27, 4.39, 41.21], [-11.87, 6.63, 41.21], [-1.06, 4.39, 41.21], [-10.73, 4.39, 40.3], [-14.33, 2.16, 40.3], [-10.73, 8.87, 40.3], [-14.33, 6.63, 40.3], [-10.67, 4.39, 37.63], [-14.28, 2.16, 37.63], [-10.67, 8.86, 37.63], [-14.28, 6.63, 37.63], [-9.55, 6.62, 36.69], [-13.13, 4.38, 36.67], [-9.54, 2.18, 36.75], [-13.14, 8.86, 36.78], [-9.69, 6.46, 33.99], [-13.25, 4.46, 33.97], [-9.61, 2.37, 34.09], [-13.09, 8.68, 34.15], [-1.2, 4.38, 32.82], [-12.09, 6.61, 32.88], [-1.28, 8.85, 33.67], [-12.11, 2.02, 33.2], [-11.14, 1.35, 30.76], [-2.12, 2.0, 54.63], [-5.44, 8.86, 54.62], [-2.13, 6.79, 54.63], [-8.09, 8.87, 54.55], [-4.67, 2.39, 54.69], [-7.73, 4.39, 54.67], [-4.68, 6.39, 54.69], [-8.14, 8.87, 51.84], [-4.54, 2.16, 52.0], [-8.14, 4.4, 52.0], [-4.54, 6.64, 52.0], [-7.0, 2.18, 51.02], [-3.43, 4.4, 51.02], [-7.0, 6.62, 51.02], [-3.4, 8.87, 51.05], [-7.07, 2.16, 48.37], [-3.47, 4.39, 48.37], [-7.07, 6.63, 48.37], [-3.47, 8.86, 48.37], [-5.92, 4.39, 47.46], [-2.32, 6.63, 47.46], [-5.92, 8.87, 47.46], [-2.32, 2.16, 47.46], [-5.87, 4.39, 44.79], [-2.26, 6.63, 44.79], [-5.87, 8.86, 44.79], [-2.26, 2.16, 44.79], [-4.72, 6.63, 43.88], [-1.12, 8.87, 43.88], [-4.72, 2.16, 43.88], [-8.33, 8.87, 43.88], [-4.67, 6.63, 41.21], [-1.06, 8.86, 41.21], [-4.67, 2.16, 41.21], [-8.27, 8.86, 41.21], [-3.52, 8.87, 40.3], [-7.13, 6.63, 40.3], [-3.52, 4.39, 40.3], [-7.13, 2.16, 40.3], [-3.47, 8.86, 37.63], [-7.07, 6.63, 37.63], [-3.47, 4.39, 37.63], [-7.07, 2.16, 37.63], [-2.34, 2.17, 36.69], [-5.94, 8.87, 36.78], [-2.34, 6.61, 36.74], [-5.93, 4.41, 36.67], [-2.49, 2.34, 33.99], [-5.88, 0.13, 34.14], [-2.39, 6.44, 34.08], [-6.04, 4.35, 33.97], [-8.5, 8.9, 33.68], [-4.89, 2.2, 32.87], [-8.4, 4.41, 32.82], [-4.9, 6.79, 33.2], [-3.94, 7.49, 30.76]], "relaxed_positions_A": [[-2.49, 4.47, 6.75], [-4.72, 0.01, 6.75], [-0.0, 2.24, 7.9], [-14.41, 6.71, 7.9], [-4.51, 4.47, 8.65], [-2.7, 8.94, 8.66], [-6.25, 8.94, 10.4], [-0.95, 4.48, 10.4], [-3.6, 6.71, 11.37], [-3.6, 2.23, 11.37], [-0.99, 8.94, 12.39], [-6.22, 4.47, 12.39], [-2.62, 4.47, 14.02], [-4.59, 0.0, 14.02], [-7.21, 2.24, 15.0], [-7.21, 6.71, 15.0], [-4.59, 4.47, 15.99], [-2.62, 0.0, 15.99], [-6.22, 0.0, 17.62], [-0.99, 4.47, 17.62], [-3.6, 6.71, 18.61], [-3.6, 2.24, 18.61], [-0.99, 0.0, 19.59], [-6.22, 4.47, 19.59], [-2.62, 4.47, 21.22], [-4.59, 0.0, 21.22], [-7.21, 2.24, 22.21], [-7.21, 6.71, 22.21], [-4.59, 4.47, 23.2], [-2.62, 0.0, 23.2], [-6.22, 0.0, 24.82], [-0.99, 4.47, 24.82], [-3.62, 6.74, 25.78], [-3.58, 2.19, 25.8], [-1.01, 8.86, 26.81], [-6.13, 4.46, 26.73], [-2.4, 4.57, 28.17], [-4.68, 8.76, 28.6], [-0.09, 2.29, 29.32], [-7.27, 6.59, 29.3], [-4.17, 4.91, 30.29], [-1.61, 8.66, 30.92], [-9.69, 4.47, 6.75], [-11.92, 0.01, 6.75], [-7.21, 2.24, 7.9], [-7.2, 6.71, 7.9], [-11.71, 4.47, 8.65], [-9.9, 8.94, 8.66], [-13.46, 8.94, 10.4], [-8.16, 4.48, 10.4], [-10.81, 6.71, 11.37], [-10.81, 2.23, 11.37], [-8.19, 8.94, 12.39], [-13.43, 4.47, 12.39], [-9.82, 4.47, 14.02], [-11.8, 0.0, 14.02], [0.0, 2.24, 15.0], [0.0, 6.71, 15.0], [-11.8, 4.47, 15.99], [-9.82, 0.0, 15.99], [-13.43, 0.0, 17.62], [-8.19, 4.47, 17.62], [-10.81, 6.71, 18.61], [-10.81, 2.24, 18.61], [-8.19, 0.0, 19.59], [-13.43, 4.47, 19.59], [-9.82, 4.47, 21.22], [-11.8, 0.0, 21.22], [0.0, 2.24, 22.21], [0.0, 6.71, 22.21], [-11.8, 4.47, 23.2], [-9.82, 0.0, 23.2], [-13.43, 0.0, 24.82], [-8.19, 4.47, 24.82], [-10.79, 6.74, 25.81], [-10.82, 2.18, 25.77], [-8.21, 0.06, 26.81], [-13.34, 4.44, 26.73], [-9.64, 4.34, 28.18], [-11.89, 0.13, 28.58], [-6.7, 2.46, 29.63], [-13.86, 6.41, 29.63], [-11.37, 3.94, 30.31], [-8.83, 0.17, 30.92], [-9.34, 6.48, 54.63], [-12.67, 4.4, 54.63], [-9.36, 2.33, 54.64], [-0.9, 4.41, 54.55], [-11.9, 6.88, 54.7], [-0.54, 8.87, 54.67], [-11.9, 1.93, 54.69], [-0.96, 4.41, 51.85], [-11.77, 6.64, 52.0], [-0.95, 8.88, 52.01], [-11.77, 2.18, 52.0], [-14.23, 6.66, 51.02], [-10.66, 8.88, 51.03], [-14.23, 2.16, 51.02], [-10.63, 4.41, 51.05], [-14.3, 6.64, 48.37], [-10.69, 8.88, 48.37], [-14.3, 2.17, 48.37], [-10.69, 4.4, 48.37], [-13.15, 8.88, 47.46], [-9.55, 2.17, 47.46], [-13.15, 4.41, 47.46], [-9.55, 6.64, 47.46], [-13.1, 8.88, 44.79], [-9.49, 2.17, 44.79], [-13.1, 4.4, 44.79], [-9.49, 6.64, 44.79], [-11.95, 2.17, 43.88], [-8.35, 4.41, 43.88], [-11.95, 6.64, 43.88], [-1.14, 4.41, 43.88], [-11.9, 2.17, 41.21], [-8.29, 4.4, 41.21], [-11.9, 6.64, 41.21], [-1.09, 4.4, 41.21], [-10.75, 4.41, 40.3], [-14.35, 2.17, 40.3], [-10.75, 8.88, 40.3], [-14.35, 6.64, 40.3], [-10.69, 4.4, 37.63], [-14.3, 2.17, 37.63], [-10.69, 8.88, 37.63], [-14.3, 6.64, 37.63], [-9.56, 6.62, 36.69], [-13.15, 4.39, 36.67], [-9.57, 2.2, 36.74], [-13.16, 8.87, 36.79], [-9.67, 6.47, 34.0], [-13.23, 4.48, 33.97], [-9.59, 2.37, 34.07], [-13.09, 8.68, 34.16], [-1.18, 4.39, 32.79], [-12.06, 6.63, 32.86], [-1.28, 8.87, 33.67], [-12.11, 2.02, 33.19], [-11.15, 1.36, 30.76], [-2.14, 2.01, 54.63], [-5.46, 8.87, 54.63], [-2.15, 6.8, 54.64], [-8.11, 8.88, 54.55], [-4.69, 2.41, 54.7], [-7.75, 4.4, 54.67], [-4.7, 6.4, 54.69], [-8.17, 8.88, 51.85], [-4.56, 2.17, 52.0], [-8.16, 4.41, 52.01], [-4.56, 6.65, 52.0], [-7.02, 2.19, 51.02], [-3.45, 4.41, 51.03], [-7.02, 6.63, 51.02], [-3.42, 8.88, 51.05], [-7.09, 2.17, 48.37], [-3.49, 4.4, 48.37], [-7.09, 6.64, 48.37], [-3.49, 8.88, 48.37], [-5.95, 4.41, 47.46], [-2.34, 6.64, 47.46], [-5.95, 8.88, 47.46], [-2.34, 2.17, 47.46], [-5.89, 4.4, 44.79], [-2.29, 6.64, 44.79], [-5.89, 8.88, 44.79], [-2.29, 2.17, 44.79], [-4.75, 6.64, 43.88], [-1.14, 8.88, 43.88], [-4.75, 2.17, 43.88], [-8.35, 8.88, 43.88], [-4.69, 6.64, 41.21], [-1.09, 8.88, 41.21], [-4.69, 2.17, 41.21], [-8.29, 8.88, 41.21], [-3.55, 8.88, 40.3], [-7.15, 6.64, 40.3], [-3.55, 4.41, 40.3], [-7.15, 2.17, 40.3], [-3.49, 8.88, 37.63], [-7.09, 6.64, 37.63], [-3.49, 4.4, 37.63], [-7.09, 2.17, 37.63], [-2.36, 2.19, 36.69], [-5.96, 8.88, 36.79], [-2.36, 6.61, 36.73], [-5.95, 4.42, 36.67], [-2.47, 2.35, 33.99], [-5.88, 0.15, 34.16], [-2.39, 6.44, 34.07], [-6.02, 4.34, 33.97], [-8.49, 8.89, 33.67], [-4.86, 2.19, 32.85], [-8.38, 4.42, 32.79], [-4.9, 6.8, 33.19], [-3.95, 7.49, 30.77]], "largest_force_eV_per_A": 0.029}, "notes_on_the_results": {"warnings": ["Alone, the slab of AlSb has states deep in its gap, as a face that isn't fully reconstructed does. Its bare levels, the dipole and the work may therefore be far from a real surface's, and so may the line-up where the crystals hardly bond.", "The crystals have begun to react or mix, and the values include that. These atoms have lost at least half of their shortest bonds to their own crystal, and are bonded to the other: 4 Te of BaTe₂ (from Te to Al).", "Alone, the slab of AlSb has rearranged, moving an atom of Al by 3.0 Å. Its bare levels are that slab's, and the work is measured against it."]}, "run_times": ["structure search with the learned potential PET-MAD and D3 (196 atoms): 396 s on 16 vCPUs (Intel Xeon).", "r²SCAN+rVV10 potentials and edges of a bulk crystal in our DFT code, 2 runs (2 to 6 atoms): 8 to 13 s each on 16 vCPUs (AMD EPYC, Intel Xeon).", "HSE06 band edges of a bulk crystal in our DFT code, 2 runs (2 to 6 atoms): 15 to 25 s each on 16 vCPUs (AMD EPYC).", "r²SCAN+rVV10 relaxation of a slab in our DFT code, 5 runs (84 to 196 atoms): 132 to 786 s each on 16 vCPUs (Intel Xeon).", "r²SCAN+rVV10 single point of a slab in our DFT code, 5 runs (84 to 196 atoms): 118 to 675 s each on 16 vCPUs (AMD EPYC, Intel Xeon)."]}